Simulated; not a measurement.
{"formula": "V6Mo5Sn", "space_group": "Immm", "property": "plasma frequency and Fermi velocity", "method": {"name": "r²SCAN", "program": "The DFT code and BoltzTraP2 26.3.1", "known_error": "In our tests on 28 metals, its plasma frequencies missed the measured ones by 13% in the median and were mostly too high, most of all in the magnets Fe and FeSn, at 1.7 and 2.6 times the measured."}, "notes": ["BoltzTraP2 interpolated the bands from 1331 irreducible k-points. The sums over the Fermi surface are at 300 K, without spin–orbit coupling. The plasma frequency is Drude's, unscreened. All electrons are taken to have one mean free path λ, which isn't calculated. Correlations that make electrons heavier are left out."], "values": {"plasma_frequency_eV": 3.43, "rms_fermi_velocity_1e5_m_per_s": 3.06, "resistivity_times_mean_free_path_1e-16_ohm_m2": 14.0, "lowest_plasma_frequency_eV": 3.29, "highest_plasma_frequency_eV": 3.59, "resistivity_times_mean_free_path_along_best_axis_1e-16_ohm_m2": 12.4, "resistivity_times_mean_free_path_along_worst_axis_1e-16_ohm_m2": 16.8}, "structure": {"cell": {"a": 4.353, "b": 6.198, "c": 13.088}, "sites": [["V", "4g", 0, 0.2295, 0], ["V", "8l", 0, 0.257, 0.3279], ["Mo", "2b", 0, 0.5, 0.5], ["Mo", "4i", 0, 0, 0.169], ["Mo", "4j", 0.5, 0, 0.3387], ["Sn", "2c", 0.5, 0.5, 0]], "relaxed_in": "r²SCAN", "starting_structure": "a guess, made by putting other elements into another crystal's structure, and relaxing or resizing it with learned potentials"}, "ground_state": {"method": "r²SCAN", "program": "dft", "energy_above_hull_meV_per_atom": 26, "magnetic_order": "none"}, "notes_on_the_results": {"notes": ["The plasma frequency is 3.59 eV along b, 3.39 along a and 3.29 along c, with a root mean square of 3.43. On their own k-mesh, these sums have 0.70 states per eV and atom at the Fermi level.", "The resistivity times λ is 12.4 × 10⁻¹⁶ Ω m² along b, 13.6 along a and 16.8 along c, with a harmonic mean of 14.0."]}, "run_times": {"this_property": ["r²SCAN single point with band energies, 8 runs (12 atoms, 243 k-points): from 9 s (bands at 77 k-points) to 26 s (bands at 665 k-points) on 16 vCPUs (AMD EPYC), summing to 2.6 min.", "BoltzTraP2, band interpolation and Boltzmann transport, 4 runs (12 atoms, 9 bands): from 3 s (77 irreducible k-points) to 10 s (1,331 irreducible k-points) on 4 vCPUs (Intel Xeon), summing to 22 s.", "Together these used 44 vCPU-minutes."]}}